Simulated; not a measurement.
{"series": "Substitutes for Co, and its vacancy, at the basal ⟨a⟩ edge dislocation in Co", "what_changes": "the defect", "about": "These values are gathered from the members' own records, and the series may have further members that aren't given here. A pair of members is compared in the methods that have both. The methods disagree on it if two put it in opposite orders, each by more than any stated margin, and it's otherwise too close to tell if one is within that margin. Signs are counted likewise. A percentage is null where the mean size is within the margin. Agreement between methods doesn't show that they're right.", "quantities": [{"quantity": "the binding energy at the best place found, in eV (positive for attraction)", "methods_and_checks": ["Plane-wave PAW DFT, on periodic arrays of dislocations 1 to 4 nm apart. PBEsol relaxed the structures, or RPBE those of Fe, Co and Ni, and the other methods are single points. This kind of calculation narrowly missed its check against measurements. r²SCAN gave 9 of 13 bindings within a factor of 1.5 (median error 18%), while H in Al, N in Fe, O in Ta and Ag in Al were 36 to 70% too weak. Differences between like cases had 13 of 16 signs right, but a median error of 53%, where 50% was allowed. That covers only the hosts Al, Fe, Ni, Cu, Ag, Ta and W."], "members": [{"member": "vacancy", "note": "Its record lists doubts."}, {"member": "Mg", "note": "Its record lists doubts."}, {"member": "Si", "note": "Its record lists doubts.", "r²SCAN": 0.08}, {"member": "P", "note": "Its record lists doubts."}, {"member": "S", "note": "Its record lists doubts.", "r²SCAN": 0.06}, {"member": "Ar", "note": "Its record lists doubts."}, {"member": "Sc", "note": "Its record lists doubts.", "RPBE": 0.8}, {"member": "Ti", "note": "Its record lists doubts."}, {"member": "V", "note": "Its record lists doubts.", "RPBE": 0.07, "r²SCAN": 0.05}, {"member": "Cr", "note": "Its record lists doubts.", "RPBE": -0.01, "r²SCAN": -0.02}, {"member": "Mn", "note": "Its record lists doubts."}, {"member": "Fe", "note": "Its record lists doubts.", "r²SCAN": 0.2}, {"member": "Ni", "note": "Its record lists doubts.", "RPBE": 0.0, "r²SCAN": -0.01}, {"member": "Cu", "note": "Its record lists doubts.", "r²SCAN": -0.04}, {"member": "Zn", "note": "Its record lists doubts.", "r²SCAN": 0.05}, {"member": "Ga", "note": "Its record lists doubts.", "RPBE": 0.2, "r²SCAN": 0.01}, {"member": "Ge", "note": "Its record lists doubts.", "RPBE": 0.14, "r²SCAN": -0.1}, {"member": "Y", "note": "Its record lists doubts."}, {"member": "Zr", "note": "Its record lists doubts."}, {"member": "Nb", "note": "Its record lists doubts."}, {"member": "Mo", "note": "Its record lists doubts.", "RPBE": 0.13}, {"member": "Ru", "note": "Its record lists doubts."}, {"member": "Rh", "note": "Its record lists doubts.", "r²SCAN": 0.13}, {"member": "Pd", "note": "Its record lists doubts."}, {"member": "Ag", "note": "Its record lists doubts."}, {"member": "In", "note": "Its record lists doubts.", "RPBE": 0.7, "r²SCAN": 0.5}, {"member": "Sn", "note": "Its record lists doubts.", "RPBE": 0.6}, {"member": "Sb", "note": "Its record lists doubts."}, {"member": "Hf", "note": "Its record lists doubts."}, {"member": "Ta", "note": "Its record lists doubts.", "RPBE": 0.4}, {"member": "W", "note": "Its record lists doubts.", "RPBE": 0.13}, {"member": "Re", "note": "Its record lists doubts.", "RPBE": 0.07}, {"member": "Os", "note": "Its record lists doubts.", "RPBE": 0.14}, {"member": "Ir", "note": "Its record lists doubts.", "RPBE": 0.2, "r²SCAN": 0.15}, {"member": "Pt", "note": "Its record lists doubts.", "r²SCAN": 0.15}, {"member": "Au", "note": "Its record lists doubts."}, {"member": "Bi", "note": "Its record lists doubts.", "r²SCAN": 0.5}]}]}